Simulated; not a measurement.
{"reaction": "Ir(acac)(cod) + SiH2Cl2 → IrH(SiHCl2)(acac)(cod)", "what": "Oxidative addition in the gas: the metal inserts into the Si–H bond of SiH2Cl2.", "abbreviations": {"acac": "acetylacetonate, C5H7O2", "cod": "1,5-cyclooctadiene, C8H12"}, "about": "One reaction of two uncharged molecules in the gas. The first is a precursor for atomic layer or chemical vapour deposition, a fragment of one or the product of its earlier exchanges, and the other a co-reactant, etchant, by-product or radical that it may meet. Such reactions run where doses overlap, and are only analogues of those on a surface. The reaction was listed by rule, so the same pair may react faster in another way, and its molecules may never have been made. Each is taken as a monomer, though some, such as BH3 and many of Al's, dimerise. Formulas show which atoms are joined, and no multiple bonds.", "method": {"program": "PySCF 2.15.1, in Gaussian basis sets with density fitting. Elements beyond Kr have scalar-relativistic core potentials, and lighter ones no relativity.", "search": "The learned potential OrbMol-v2 searched each molecule's shapes, conformers and spins. It sought the path from random guesses with the bonds half made, and by drawing the free molecules together, and followed each saddle down on both sides. Isomers of one complex are taken to interconvert freely.", "structures": "The lowest few forms of each molecule and the lowest path's saddles were relaxed in ωB97X-D3(BJ), in def2-TZVP with def2-SVP on C and H. So were that path's intermediates, and the reactants' complex and the deepest one where the potential binds them by over 34 kJ/mol, in one whole spin. That functional also gave the harmonic vibrations (by finite differences), the dipoles, the Mayer bond orders and the Hirshfeld charges, whose free atoms are spherical, spin-restricted Hartree–Fock ones.", "energies": "Single points on those structures in def2-TZVPD, with no counterpoise correction. ωB97M-V is the main method, and each molecule has the spin that is lowest in it. Open shells are unrestricted, and so is a singlet saddle, pair's complex or molecule with a partly filled d shell, where ωB97X-D3(BJ) finds that lower. Those states were tested for stability only in that functional, from which the others start. The d⁰ molecules of Cr, Ru and Os were tested too, unless a doubt says otherwise, but are taken as open shells only where all four functionals prefer that by 8 kJ/mol or more, since exact exchange favours it. Other singlet molecules are restricted and untested. r²SCAN has no exact exchange, and usually puts barriers too low. Spin–orbit coupling is left out, but for the levels of free O, OH and halogen atoms, which are from separate first-order PBE0 runs in our DFT code.", "thermal_terms": "Ideal gases at 1 bar, of rigid rotors with unscaled harmonic vibrations, each in one conformer. The entropy of modes under about 100 cm⁻¹ is damped by Grimme's formula. All the methods share these terms.", "rates": "Transition-state theory from the free reactants over each saddle, with Eckart's tunnelling. That is in series with their meeting, as hard spheres 5 Å across, and with the products' parting, by detailed balance with such a meeting (or for a single product, with its falling apart at kT/h). They're forward rates, in the limit of high pressure, with any complex in a steady state. An error of 10 kJ/mol changes one eightfold at 300 °C. The shared entropies' error can be tenfold too, and isn't in the spread."}, "known_errors": ["Against measurements on small molecules, ωB97M-V missed three of our five marks. Its reaction enthalpies are off by 7 kJ/mol on average (8%) in 27 cases with no transition metal, which passed, and by 20 (24%) in 14 with one, which missed. Its 16 rates of abstraction are off threefold on average, which passed. Its 12 other rates are off twentyfold, and their changes between like cases by 106%, which missed. The worst are its only two of transition metals: Ti(NMe2)4 with NH3 is ten million times too slow, for no known reason, and Fe(CO)4 with H2, which changes spin, 20,000 times too fast. Its 20 activation energies are off by 7 kJ/mol (42%), which missed. In that order CCSD(T), which lacks that Ti case, is off by 6%, 16%, elevenfold, eightfold and 21%. Four more cases have no calculated rate. Nearly all the rates are of silanes and germanes, and none is of Mo, W, Ru, Rh or Ir, nor of an exchange between centres, a silylation, an addition to an oxo or a transfer of O.", "In 47 random cases with a rate, most of them small, a separate search from other random starts gave one over ten times higher in 1 (2%), by 300,000 times, and over ten times lower in 2.", "DFT refines only the potential's lowest saddle for a stage, unless that fails. "], "molecules": {"Ir(acac)(cod)": {"spin": "singlet", "charges_e": ["Ir +0.20"], "dipole_D": 1.87, "symmetry_number": 2}, "SiH2Cl2": {"spin": "singlet", "reacting_bonds": ["Si–H 1.47 Å, order 0.94"], "charges_e": ["Si +0.35"], "dipole_D": 1.23, "symmetry_number": 2}, "IrH(SiHCl2)(acac)(cod)": {"spin": "singlet", "reacting_bonds": ["Ir–Si 2.30 Å, order 0.92", "Ir–H 1.57 Å, order 0.84"], "charges_e": ["Ir +0.17"], "dipole_D": 5.43, "symmetry_number": 1}}, "the_parted_bond_in_the_product": "Si–H 2.53 Å, order 0.08", "reaction_enthalpy_at_298_K_kJ_mol": {"ωB97M-V": -82.1, "PW6B95-D3(BJ)": -69.3, "PBE0-D3(BJ)": -75.2, "r²SCAN-D4": -79.0, "range": "12.8 kJ/mol, 17% of their mean size", "signs": "agree"}, "of_which_zero_point_kJ_mol": 7.7, "reaction_entropy_at_298_K_J_mol_K": -180.4, "ωB97M-V_reaction_free_energy_at_1_bar_kJ_mol": {"100 °C": -14.0, "200 °C": 5.0, "300 °C": 23.9, "400 °C": 42.7}, "paths": [{"whole_spin": "singlet", "tries": 208, "path": "The lowest found. A lower one may exist.", "stages": [{"saddle_between": "the reactants' complex and the product, by descents in DFT", "imaginary_mode_cm-1": "85i", "enthalpy_over_the_free_reactants_at_298_K_kJ_mol": {"ωB97M-V": 2.5, "PW6B95-D3(BJ)": 0.3, "PBE0-D3(BJ)": -2.3, "r²SCAN-D4": 0.5, "range": "4.8 kJ/mol, of values near zero", "signs": "differ"}, "of_which_zero_point_kJ_mol": 3.8, "entropy_at_298_K_J_mol_K": -184.4, "parting": ["Si–H 1.49 Å, order 0.82"], "forming": ["Ir–Si 2.87 Å, order 0.25", "Ir–H 2.10 Å, order 0.12"], "charge_on_the_first_reactants_atoms_e": 0.05, "structure_Å": "Ir 0.00 0.00 0.00; C -4.14 1.50 0.32; H -3.93 2.53 0.65; H -4.98 1.50 -0.39; H -4.42 0.92 1.22; C -2.88 0.91 -0.27; O -1.90 0.82 0.53; C -2.87 0.53 -1.63; H -3.81 0.66 -2.17; C -1.78 0.10 -2.39; C -1.96 -0.16 -3.86; H -1.25 0.48 -4.43; H -1.69 -1.21 -4.07; H -2.98 0.04 -4.21; O -0.59 -0.11 -1.97; C 0.64 -0.67 1.90; H -0.20 -1.15 2.42; C 0.65 0.74 1.86; H -0.20 1.25 2.32; C 1.95 1.55 1.79; H 1.85 2.45 2.40; H 2.77 0.97 2.24; C 2.28 1.92 0.34; H 3.37 2.06 0.20; H 1.81 2.89 0.10; C 1.73 0.90 -0.64; H 1.58 1.29 -1.65; C 1.93 -0.52 -0.54; H 1.96 -1.06 -1.49; C 2.76 -1.16 0.58; H 3.58 -0.48 0.87; H 3.26 -2.07 0.20; C 1.89 -1.53 1.79; H 1.57 -2.58 1.71; H 2.47 -1.47 2.74; Cl -2.05 -3.39 -1.83; Si -0.80 -2.74 -0.35; H -1.46 -1.50 0.14; H 0.56 -2.88 -0.88; Cl -0.94 -4.01 1.25"}]}], "rates": {"°C": [100, 200, 300, 400], "log10_rate_constant_cm3_per_molecule_and_s": {"ωB97M-V": [-16.5, -16.4, -16.3, -16.2], "PW6B95-D3(BJ)": [-16.2, -16.2, -16.1, -16.0], "PBE0-D3(BJ)": [-15.9, -15.9, -15.9, -15.8], "r²SCAN-D4": [-16.3, -16.2, -16.1, -16.1], "range": [0.6, 0.5, 0.4, 0.4]}, "ωB97M-V_log10_chance_per_collision": [-6.9, -6.8, -6.8, -6.7], "ωB97M-V_limited_at_300_°C_by": "a saddle", "ωB97M-V_tunnelling_factor_at_the_highest_saddle": [1.0, 1.0, 1.0, 1.0]}, "doubts": ["A single product has to lose its energy in collisions, so at a reactor's low pressure the rate can be far lower, or the product may fall apart in another way.", "Some of these results are doubtful; see the notes after them."], "notes_on_the_results": {"doubts": ["Its highest saddle lies below the free reactants in electronic energy, where transition-state theory overstates the rate. No barrier was sought on the way into the complex before it."]}, "run_times": ["search over shapes, conformers and spins, with the learned potential OrbMol-v2, 2 runs (35 to 40 atoms): 185 to 332 s each on 16 vCPUs (AMD EPYC).", "ωB97X-D3(BJ) relaxations and vibrations, and single points in four functionals, in PySCF (35 atoms): 6,619 s on 16 vCPUs (AMD EPYC).", "search over shapes, conformers and spins, with the learned potential OrbMol-v2 (5 atoms): 13 s on 4 vCPUs (Intel Xeon).", "ωB97X-D3(BJ) relaxations and vibrations, and single points in four functionals, in PySCF (5 atoms): 66 s on 4 vCPUs (AMD EPYC).", "ωB97X-D3(BJ) relaxations and vibrations, and single points in four functionals, in PySCF, 2 runs (40 atoms): 12,111 to 12,995 s each on 32 vCPUs (AMD EPYC).", "search for a reaction's path, with the learned potential OrbMol-v2, 2 runs (40 atoms): 1,595 to 1,691 s each on 16 vCPUs (Intel Xeon).", "ωB97X-D3(BJ) saddle search and vibrations, and single points in four functionals, in PySCF (40 atoms): 19,153 s on 32 vCPUs (AMD EPYC)."]}